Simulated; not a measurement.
{"formula": "Ra6TeS5", "space_group": "C2/m", "property": "orbital make-up of the electronic states", "method": {"name": "r²SCAN+rVV10, with Löwdin's projections of the states", "program": "our DFT code", "known_error": "In our tests on 61 crystals, our DFT code and VASP agreed within 0.05 eV on a centre and 1 point on a share nine times in ten, but another choice of orbitals often changes a share by 10 to 60% of itself, and typically moves a centre by 0.1 eV, or by 0.3 for an early metal's d and 0.7 for a metal's p."}, "notes": ["Our DFT code projects the states on free atoms' orbitals, made orthogonal by Löwdin's method, and our own script averages over energy, so counts and shares are approximate.", "A shell's centre is the mean energy of the middle 80% of its filled states, over all its element's atoms, and its marks are the means around their 10% and 90% points. Its count includes its share of the bonds, so a formally empty shell has one too.", "Energies are from the valence-band top, and states are counted down to −17 eV. A shell may have gaps between its marks, so its centre is a mean and needn't be a level. Weight in a distant band can pull a mark far out, and the centre too.", "The shares of the highest filled and the lowest empty state are means over any states that are degenerate with them. Those within 0.3 eV can differ, since a flatter band nearby can outweigh that state.", "The rest of the states lies in shells that aren't named, such as most elements' outer s, or in no orbital, as between the atoms. Most metals' empty p shells aren't projected on, so their neighbours' counts and shares take in part of that weight.", "The empty d shell of Ra is projected on for the shares, and not for the counts.", "The d shell of Ra is wide enough to take in part of the neighbours' states, so its weight in the filled states can be too high.", "These states are calculated without spin–orbit coupling, which would split Te 5p.", "The remaining notes are on the crystal's structure and ground state.", "Nearly all the compounds of Ra from which the hull is built are copies of like elements' compounds, so a missing competing phase is likelier than usual.", "The gap in r²SCAN+rVV10 is typically 20 to 30% too narrow, by our tests.", "With spin–orbit coupling a gap in r²SCAN+rVV10 is usually too narrow, so it needn't be nearer the real one than the gap without."], "values": {"filled_shells": {"Te 5s": {"electrons_per_atom": 1.9, "centre_eV": -8.95, "lower_mark_eV": -10.9, "upper_mark_eV": -8.4}, "Te 5p": {"electrons_per_atom": 5.5, "centre_eV": -0.49, "lower_mark_eV": -1.7, "upper_mark_eV": -0.1}, "S 3p": {"electrons_per_atom": 5.5, "centre_eV": -0.87, "lower_mark_eV": -1.6, "upper_mark_eV": -0.4}}, "shares_within_0.3_eV_of_the_valence_band_top_percent": {"Te 5p": 49, "S 3p": 36, "Ra 6d": 10, "the rest": 5}, "shares_within_0.3_eV_of_the_conduction_band_bottom_percent": {"Ra 6d": 96, "S 3p": 2, "the rest": 2}, "shares_of_the_highest_filled_state_percent": {"Te 5p": 49, "S 3p": 42, "Ra 6d": 4, "the rest": 5}, "shares_of_the_lowest_empty_state_percent": {"Ra 6d": 98, "the rest": 2}}, "structure": {"cell": {"a": 8.203, "b": 14.204, "c": 8.193, "beta": 109.55}, "sites": [["Ra", "4i", 0.2613, 0, 0.74], ["Ra", "8j", 0.2396, 0.3255, 0.7443], ["Te", "2a", 0, 0, 0], ["S", "2d", 0, 0.5, 0.5], ["S", "4g", 0, 0.3329, 0], ["S", "4h", 0, 0.1638, 0.5]], "relaxed_in": "r²SCAN+rVV10", "starting_structure": "a guess, made by putting other elements into another crystal's structure, with its cell estimated from like compounds, by learned potentials and a fit to DFT's volumes"}, "ground_state": {"method": "r²SCAN+rVV10", "program": "our DFT code", "energy_above_hull_meV_per_atom": 25, "magnetic_order": "none"}, "run_times": {"this_property": ["Our DFT code, r²SCAN+rVV10 single point with density of states, 2 runs (12 atoms, 4×4×4 k-mesh, 448-point k-mesh for the density of states): 29 to 82 s each on 16 vCPUs.", "Of these, the runs added for the analysis of the shells (methods run: r²SCAN+rVV10) used 22 vCPU-minutes.", "Of these, the runs added for the analysis of the band edges (methods run: r²SCAN+rVV10) used 7.7 vCPU-minutes.", "A calculation may also rest on runs that weren't added for it."]}}